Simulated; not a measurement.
{"formula": "Na4OAt2", "space_group": "I4/mmm", "property": "Bader charges", "method": {"name": "r²SCAN+rVV10, with Bader's analysis of the density", "program": "our DFT code", "known_error": "In our tests on over 100 crystals, our DFT code's and VASP's mean charges of an element differed by 0.01 e in the median, and by about 0.3 e at most, in perchlorates, where our DFT code's match a calculation with all the electrons."}, "notes": ["A Bader charge is not an oxidation state: in a salt it's usually smaller, and in an alloy it also counts how the atoms share the space.", "Our own script averages the atoms' charges, and gives any maximum of the density on a bond between two like atoms of a non-metal or metalloid to those atoms.", "The values leave out spin–orbit coupling.", "The remaining notes are on the crystal's structure and ground state.", "Nearly all the compounds of At from which the hull is built are copies of like elements' compounds, so a missing competing phase is likelier than usual.", "Spin–orbit coupling, left out unless a result names it, is strong in At. In our r²SCAN tests it raised four astatides' formation energies by 0.2 eV per At atom, lowered KAtF₄'s by as much, and narrowed the astatides' gaps by up to 0.9 eV.", "The gap in r²SCAN+rVV10 is typically 20 to 30% too narrow, by our tests.", "With spin–orbit coupling a gap in r²SCAN+rVV10 is usually too narrow, so it needn't be nearer the real one than the gap without."], "values": {"mean_charges_e": {"Na": 0.84, "O": -1.62, "At": -0.87}, "mean_basin_volumes_Å3": {"Na": 9.7, "O": 22.4, "At": 58.2}}, "structure": {"cell": {"a": 4.677, "c": 16.244}, "sites": [["Na", "4c", 0, 0.5, 0], ["Na", "4e", 0, 0, 0.1386], ["O", "2a", 0, 0, 0], ["At", "4e", 0, 0, 0.3463]], "relaxed_in": "r²SCAN+rVV10", "starting_structure": "a guess, made by putting other elements into another crystal's structure, with its cell estimated from like compounds, by learned potentials and a fit to DFT's volumes"}, "ground_state": {"method": "r²SCAN+rVV10", "program": "our DFT code", "energy_above_hull_meV_per_atom": 0, "magnetic_order": "none"}, "run_times": {"this_property": ["Our DFT code, r²SCAN+rVV10 single point with Bader charges (7 atoms, 243 k-points): 12 s on 4 vCPUs (AMD EPYC)."]}}